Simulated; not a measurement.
{"material": "P-4m2 AlInAs₂(100) [zincblende (110)] on I-42m Cu₂HgSiTe₄(001)", "family": "junctions of semiconductors and insulators", "design": {"substrate": "Cu2HgSiTe4", "film": "AlInAs2", "fit": 1}, "method": "One abrupt interface between two stoichiometric slabs in vacuum, at 0 K, with the film strained to the substrate. Indices are on the axes of each space group's standard setting. Each crystal was relaxed beforehand in r²SCAN+rVV10 in VASP. The learned potential PET-MAD ranked its faces and endings, and with D3 chose the arrangement, and but for magnetic metals and some other magnets set the film's thinning and inner displacements and each slab's far face, which DFT holds as they are. r²SCAN+rVV10 in our DFT code (PAW, 480 eV, dipole correction) relaxed up to 6 Å on each side of the interface, and the same atoms of each slab alone, for up to three pairs of endings. The values are those of the pair with the highest work of separation less the cost of its two cuts, which is the potential's less what the bare slabs gain in DFT. Band edges are those of the unstrained bulk crystals in HSE06, plus any spin–orbit shift from r²SCAN in VASP, lined up by the atoms' potentials in each slab's middle, and followed to the interface along any field there.", "check_against_measurements": {"summary": "The valence offsets were compared with published measurements on 103 pairs, whatever face was measured, and the conduction offsets on 40, many of them derived from measured gaps. They were 0.91 and 0.93 eV off (root mean square). Half of the valence offsets were within 0.38 eV, but 19 missed by over 1 eV, and the worst by 3.9 eV. Sorted afterwards, those with a face that is said to be made neutral by a partly filled plane, or with a warning of a field, did no better than predicting no change, and those with a gap of over 6 eV were about 1.2 eV off. The work and the dipole are unchecked. About a fifth of the library was added after this comparison: most of its magnets, ordered alloys and semimetals, every crystal of over 24 atoms, and those with Pr, Nd or a noble gas.", "properties": {"valence offset": {"bar": "missed, with a mean error in a change of 0.92 eV, against a bar of 0.35 and 1.76 for predicting no change", "least_change_taken_as_resolved": "0.95 eV"}, "conduction offset": {"bar": "missed, with a mean error in a change of 0.70 eV, against a bar of 0.35 and 1.42 for predicting no change", "least_change_taken_as_resolved": "0.95 eV"}}}, "warnings": ["Spin–orbit coupling may close or invert Cu₂HgSiTe₄'s gap, which these edges don't allow for, so they may be out by a few tenths of an eV.", "Under this face, AlInAs₂'s ordered cell has planes with unlike shares of In and Al, where a random alloy's are alike. So its bare levels and the values belong to this ordering and ending, and needn't be the alloy's.", "AlInAs₂ is a small ordered cell, which stands for a crystal whose mixed atoms are usually disordered. Its gap and band edges may differ from a random one's by a few tenths of an eV.", "Nothing tests how far the two crystals would react in time, or whether this interface could be grown. Other faces, endings or oxygen contents can give very different values."], "caution": "Some of these results are doubtful; see the notes after them.", "substrate": {"formula": "Cu2HgSiTe4", "space_group": "I-42m", "lattice_lengths_A": [6.121, 6.121, 11.793], "face": "(001)", "cells_in_the_ending": 1, "outer_planes_before_relaxing": "Cu, Te₂ at 1.4 Å, HgSi at 2.9 Å (the cut goes through a plane of Cu₂, and leaves it partly filled, with Cu)", "on_the_relaxed_bare_face": "each element's outermost atom lies at a depth of 0.0 Å for Cu, 0.0 Å for Te, 1.6 Å for Hg and 1.7 Å for Si", "hse06_gap_eV": 0.69, "r2scan_rvv10_gap_without_spin_orbit_coupling_eV": 0.3, "spin_orbit_coupling_included": true, "bare_ionisation_energy_eV": 4.79, "bare_electron_affinity_eV": 4.1}, "film": {"formula": "AlInAs2", "space_group": "P-4m2", "lattice_lengths_A": [4.14, 4.14, 5.898], "face": "(100)", "cells_in_the_ending": 1, "outer_planes_before_relaxing": "InAs, AlAs at 2.1 Å", "on_the_relaxed_bare_face": "each element's outermost atom lies at a depth of 0.0 Å for As, 0.7 Å for In and 2.1 Å for Al", "note": "The lattice lengths are the unstrained crystal's, and the bare levels the strained film's.", "hse06_gap_eV": 1.4, "r2scan_rvv10_gap_without_spin_orbit_coupling_eV": 1.22, "spin_orbit_coupling_included": true, "bare_ionisation_energy_eV": 5.38, "bare_electron_affinity_eV": 3.98}, "fit": "3 cells of AlInAs₂(100) on 2 of Cu₂HgSiTe₄(001), with [001] along [100], in 74.9 Å² and 136 atoms; the film is strained by +3.8% and −1.4% in the plane and −1.2% along its normal", "values": {"valence_offset_eV": -0.58, "conduction_offset_eV": 0.12, "work_of_separation_J_per_m2": 0.48, "shortest_distance_across_A": 2.33, "interface_dipole_eV": 0.0, "alignment": "between types I and II, as the two conduction edges are nearly level"}, "standard_errors": {"work_of_separation_J_per_m2": 0.02, "interface_dipole_eV": 0.05, "shortest_distance_across_A": 0.01}, "definitions": {"valence_offset_eV": "The film's valence edge less the substrate's.", "conduction_offset_eV": "The film's conduction edge less the substrate's.", "work_of_separation_J_per_m2": "The energy to part the interface into two relaxed slabs, with the film still strained.", "shortest_distance_across_A": "The shortest distance between an atom of the substrate and one of the film.", "interface_dipole_eV": "How far joining raises the film's levels against the substrate's, from where a common vacuum level puts them.", "standard_errors": "Rough allowances for tied endings, a field in a slab, charge in r²SCAN's bands or a semimetal's gap on the k-mesh. They aren't statistical, and leave out the method's own error."}, "search": ["the learned potential PET-MAD, with D3's dispersion, relaxed 32 placings of 2 pairs of endings, and has a work of separation of 0.46 J/m² for this one", "Cu₂HgSiTe₄ ends, before relaxing and in one cell of its face, in Cu, Te₂ at 1.4 Å, HgSi at 2.9 Å (the cut goes through a plane of Cu₂, and leaves it partly filled, with Cu)", "AlInAs₂ ends, before relaxing and in one cell of its face, in InAs, AlAs at 2.1 Å", "AlInAs₂'s indices are on its ordered cell's axes, and its (100) is the (110) face of its parent zincblende"], "other_endings": ["in the same DFT with AlInAs₂ ending in AlAs, InAs at 2.1 Å, which ranks 0.04 J/m² behind: valence offset −0.59 eV, conduction offset +0.12 eV, dipole +0.10 eV and work of separation 0.44 J/m², with a bare ionisation energy of 5.48 eV for AlInAs₂ and As–Cu nearest across (its joined cell's furthest atom, of Cu, moved 0.74 Å; less sure, for a rearranged bare slab)", "another pair of endings ties with the first, in this ranking or in the potential's alone, so its values could have come first"], "bonding": "shortest distance across 2.33 Å (As–Cu, the film's atom first); contacts within 1.17 times their covalent radii and 0.7 Å of both atoms' shortest: As–Cu 2.7 per nm² at 2.33–2.39 Å", "structure": {"cell_A": [[6.121, 0.0, 0.0], [0.0, 12.243, 0.0], [0.0, 0.0, 60.48]], "symbols": "Cu Te Te Hg Si Te Te Cu Cu Te Te Hg Si Te Te Cu Cu Te Te Hg Si Te Te Cu Cu Te Te Hg Si Te Te Cu Cu Te Te Hg Si Te Te Cu Cu Te Te Hg Si Te Te Cu Cu Te Te Hg Si Te Te Cu Cu Te Te Hg Si Te Te Cu Al As In As Al As In As Al As In As Al As In As Al As In As Al As In As Al As In As Al As In As Al As In As Al As In As Al As In As Al As In As Al As In As Al As In As Al As In As Al As In As Al As In As Al As In As", "substrate_atoms": 64, "positions_from_the_learned_potential_A": [[3.06, 0.05, 6.96], [1.2, 4.62, 6.99], [4.97, 1.53, 6.99], [3.05, 3.05, 8.48], [6.12, 12.24, 8.65], [4.69, 4.71, 10.2], [1.43, 1.41, 10.21], [6.12, 3.06, 11.55], [3.06, 6.12, 11.55], [4.46, 1.66, 12.9], [1.66, 4.46, 12.9], [0.0, 0.0, 14.5], [3.06, 3.06, 14.5], [1.66, 1.66, 16.1], [4.46, 4.46, 16.1], [3.06, 0.0, 17.45], [0.0, 3.06, 17.45], [1.4, 4.72, 18.8], [4.72, 1.4, 18.8], [3.06, 3.06, 20.4], [0.0, 0.0, 20.4], [4.72, 4.72, 22.0], [1.4, 1.4, 22.0], [6.12, 3.06, 23.35], [3.06, 6.12, 23.35], [4.52, 1.63, 24.72], [1.62, 4.48, 24.74], [6.05, 12.07, 26.43], [3.07, 3.03, 26.26], [1.76, 1.52, 27.82], [4.19, 4.5, 28.01], [5.99, 2.95, 28.69], [3.06, 6.17, 6.96], [1.2, 10.75, 6.99], [4.97, 7.65, 6.99], [3.05, 9.17, 8.48], [6.12, 6.12, 8.65], [4.69, 10.83, 10.2], [1.43, 7.53, 10.21], [6.12, 9.18, 11.55], [3.06, 12.24, 11.55], [4.46, 7.78, 12.9], [1.66, 10.58, 12.9], [0.0, 6.12, 14.5], [3.06, 9.18, 14.5], [1.66, 7.78, 16.1], [4.46, 10.58, 16.1], [3.06, 6.12, 17.45], [0.0, 9.18, 17.45], [1.4, 10.84, 18.8], [4.72, 7.52, 18.8], [3.06, 9.18, 20.4], [0.0, 6.12, 20.4], [4.72, 10.84, 22.0], [1.4, 7.52, 22.0], [6.12, 9.18, 23.35], [3.06, 12.24, 23.35], [4.51, 7.75, 24.7], [1.63, 10.6, 24.66], [6.04, 6.05, 26.48], [3.06, 9.19, 26.19], [1.78, 7.77, 27.83], [4.17, 10.64, 27.93], [0.19, 9.55, 28.59], [4.85, 6.56, 52.79], [3.73, 4.51, 53.52], [2.21, 4.52, 51.34], [0.55, 6.56, 51.17], [5.23, 6.56, 49.15], [3.81, 4.52, 49.21], [2.18, 4.51, 47.13], [0.52, 6.56, 47.13], [5.24, 6.55, 45.09], [3.84, 4.51, 45.09], [2.18, 4.51, 43.04], [0.52, 6.56, 43.04], [5.24, 6.55, 41.0], [3.84, 4.51, 41.0], [2.18, 4.51, 38.95], [0.52, 6.56, 38.95], [5.24, 6.55, 36.91], [3.84, 4.51, 36.91], [2.16, 4.53, 34.9], [0.53, 6.58, 34.88], [5.29, 6.54, 32.82], [3.84, 4.53, 32.85], [1.89, 4.57, 31.16], [0.3, 6.51, 30.65], [4.85, 10.64, 52.79], [3.73, 8.6, 53.52], [2.21, 8.6, 51.34], [0.55, 10.64, 51.17], [5.23, 10.64, 49.15], [3.81, 8.6, 49.21], [2.18, 8.59, 47.13], [0.52, 10.64, 47.13], [5.24, 10.63, 45.09], [3.84, 8.59, 45.09], [2.18, 8.59, 43.04], [0.52, 10.64, 43.04], [5.24, 10.63, 41.0], [3.84, 8.59, 41.0], [2.18, 8.59, 38.95], [0.52, 10.64, 38.95], [5.24, 10.63, 36.91], [3.84, 8.59, 36.91], [2.23, 8.61, 34.84], [0.51, 10.62, 34.84], [5.29, 10.63, 32.74], [3.9, 8.58, 32.75], [1.88, 8.51, 31.08], [0.54, 10.68, 30.69], [4.85, 2.48, 52.79], [3.73, 0.43, 53.52], [2.21, 0.43, 51.34], [0.55, 2.47, 51.17], [5.23, 2.48, 49.15], [3.81, 0.44, 49.21], [2.18, 0.43, 47.13], [0.52, 2.48, 47.13], [5.24, 2.47, 45.09], [3.84, 0.43, 45.09], [2.18, 0.43, 43.04], [0.52, 2.48, 43.04], [5.24, 2.47, 41.0], [3.84, 0.43, 41.0], [2.18, 0.43, 38.95], [0.52, 2.48, 38.95], [5.24, 2.47, 36.91], [3.84, 0.43, 36.91], [2.19, 0.4, 34.86], [0.55, 2.46, 34.91], [5.21, 2.49, 32.94], [3.88, 0.42, 32.8], [2.05, 0.51, 30.95], [0.4, 2.49, 30.92]], "relaxed_positions_A": [[3.06, 0.05, 6.96], [1.2, 4.62, 6.99], [4.97, 1.53, 6.99], [3.05, 3.05, 8.48], [6.12, 12.24, 8.65], [4.69, 4.71, 10.2], [1.43, 1.41, 10.21], [6.12, 3.06, 11.55], [3.06, 6.12, 11.55], [4.46, 1.66, 12.9], [1.66, 4.46, 12.9], [0.0, 0.0, 14.5], [3.06, 3.06, 14.5], [1.66, 1.66, 16.1], [4.46, 4.46, 16.1], [3.06, 0.0, 17.45], [0.0, 3.06, 17.45], [1.4, 4.72, 18.8], [4.72, 1.4, 18.8], [3.06, 3.06, 20.4], [0.0, 0.0, 20.4], [4.72, 4.72, 22.0], [1.4, 1.4, 22.0], [6.12, 3.06, 23.35], [3.06, 6.12, 23.35], [4.51, 1.64, 24.71], [1.62, 4.47, 24.74], [6.02, 12.06, 26.36], [3.06, 3.03, 26.27], [1.72, 1.52, 27.8], [4.2, 4.5, 28.03], [5.97, 2.93, 28.71], [3.06, 6.17, 6.96], [1.2, 10.75, 6.99], [4.97, 7.65, 6.99], [3.05, 9.17, 8.48], [6.12, 6.12, 8.65], [4.69, 10.83, 10.2], [1.43, 7.53, 10.21], [6.12, 9.18, 11.55], [3.06, 12.24, 11.55], [4.46, 7.78, 12.9], [1.66, 10.58, 12.9], [0.0, 6.12, 14.5], [3.06, 9.18, 14.5], [1.66, 7.78, 16.1], [4.46, 10.58, 16.1], [3.06, 6.12, 17.45], [0.0, 9.18, 17.45], [1.4, 10.84, 18.8], [4.72, 7.52, 18.8], [3.06, 9.18, 20.4], [0.0, 6.12, 20.4], [4.72, 10.84, 22.0], [1.4, 7.52, 22.0], [6.12, 9.18, 23.35], [3.06, 12.24, 23.35], [4.5, 7.76, 24.7], [1.63, 10.6, 24.64], [6.02, 6.04, 26.44], [3.04, 9.19, 26.2], [1.76, 7.76, 27.83], [4.19, 10.62, 27.93], [0.19, 9.54, 28.64], [4.85, 6.56, 52.8], [3.73, 4.52, 53.54], [2.21, 4.52, 51.36], [0.55, 6.56, 51.19], [5.23, 6.56, 49.17], [3.82, 4.52, 49.22], [2.19, 4.51, 47.15], [0.53, 6.56, 47.15], [5.25, 6.55, 45.1], [3.85, 4.51, 45.1], [2.19, 4.51, 43.06], [0.53, 6.56, 43.06], [5.25, 6.55, 41.01], [3.85, 4.51, 41.01], [2.19, 4.51, 38.97], [0.53, 6.56, 38.97], [5.25, 6.55, 36.92], [3.85, 4.51, 36.92], [2.17, 4.53, 34.9], [0.54, 6.58, 34.9], [5.3, 6.54, 32.83], [3.85, 4.53, 32.86], [1.92, 4.58, 31.12], [0.3, 6.52, 30.67], [4.85, 10.64, 52.8], [3.73, 8.6, 53.54], [2.21, 8.6, 51.36], [0.55, 10.64, 51.19], [5.23, 10.64, 49.17], [3.82, 8.6, 49.22], [2.19, 8.6, 47.15], [0.53, 10.64, 47.15], [5.25, 10.63, 45.1], [3.85, 8.59, 45.1], [2.19, 8.6, 43.06], [0.53, 10.64, 43.06], [5.25, 10.63, 41.01], [3.85, 8.59, 41.01], [2.19, 8.6, 38.97], [0.53, 10.64, 38.97], [5.25, 10.63, 36.92], [3.85, 8.59, 36.92], [2.23, 8.61, 34.83], [0.52, 10.62, 34.86], [5.31, 10.64, 32.75], [3.9, 8.58, 32.75], [1.89, 8.51, 31.07], [0.55, 10.69, 30.71], [4.85, 2.48, 52.8], [3.73, 0.43, 53.54], [2.21, 0.43, 51.36], [0.55, 2.48, 51.19], [5.23, 2.48, 49.17], [3.82, 0.44, 49.22], [2.19, 0.43, 47.15], [0.53, 2.48, 47.15], [5.25, 2.47, 45.1], [3.85, 0.43, 45.1], [2.19, 0.43, 43.06], [0.53, 2.48, 43.06], [5.25, 2.47, 41.01], [3.85, 0.43, 41.01], [2.19, 0.43, 38.97], [0.53, 2.48, 38.97], [5.25, 2.47, 36.92], [3.85, 0.43, 36.92], [2.2, 0.4, 34.85], [0.55, 2.46, 34.94], [5.23, 2.49, 32.95], [3.89, 0.43, 32.8], [2.07, 0.52, 30.92], [0.41, 2.5, 30.93]], "largest_force_eV_per_A": 0.027}, "notes_on_the_results": {"known_limit": "Our DFT code often warns that a k-mesh, which is shifted off Γ, lacks the crystal's symmetry. For 107 bulk crystals with that warning, the HSE06 gaps were within 0.1 eV of VASP's. Its effect on the slabs is untested. ", "warnings": ["Cu₂HgSiTe₄'s bare levels, and so the dipole, are those of its partly filled plane, and may be far from a real surface's. So may the line-up, where the crystals hardly bond.", "Alone, the slab of Cu₂HgSiTe₄ has rearranged, moving an atom of Cu by 1.3 Å. Its bare levels are that slab's, and the work is measured against it."]}, "run_times": ["structure search with the learned potential PET-MAD and D3 (136 atoms): 405 s on 16 vCPUs (AMD EPYC).", "r²SCAN+rVV10 potentials and edges of a bulk crystal in our DFT code, 2 runs (4 to 8 atoms): 4 to 10 s each on 16 vCPUs (AMD EPYC).", "HSE06 band edges of a bulk crystal in our DFT code, 2 runs (4 to 8 atoms): 7 to 24 s each on 16 vCPUs (AMD EPYC).", "r²SCAN+rVV10 relaxation of a slab in our DFT code, 5 runs (64 to 136 atoms): 66 to 611 s each on 16 vCPUs (AMD EPYC).", "r²SCAN+rVV10 single point of a slab in our DFT code, 5 runs (64 to 136 atoms): 46 to 238 s each on 16 vCPUs (AMD EPYC, Intel Xeon)."]}